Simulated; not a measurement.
{"material": "Cm ScAl₃N₄(010) [wurtzite (11-20)] on I4/mmm Bi₂O₂Se(112)", "family": "junctions of semiconductors and insulators", "design": {"substrate": "Bi2O2Se", "film": "ScAl3N4", "fit": 1}, "method": "One abrupt interface between two stoichiometric slabs in vacuum, at 0 K, with the film strained to the substrate. Indices are on the axes of each space group's standard setting. Each crystal was relaxed beforehand in r²SCAN+rVV10 in VASP. The learned potential PET-MAD ranked its faces and endings, and with D3 chose the arrangement, and but for magnetic metals and some other magnets set the film's thinning and inner displacements and each slab's far face, which DFT holds as they are. r²SCAN+rVV10 in our DFT code (PAW, 480 eV, dipole correction) relaxed up to 6 Å on each side of the interface, and the same atoms of each slab alone, for up to three pairs of endings. The values are those of the pair with the highest work of separation less the cost of its two cuts, which is the potential's less what the bare slabs gain in DFT. Band edges are those of the unstrained bulk crystals in HSE06, plus any spin–orbit shift, lined up by the atoms' potentials in each slab's middle, and followed to the interface along any field there. The spin–orbit shifts of Bi₂O₂Se are HSE06's own, on that build. They're how far the whole zone's edges move, against the mean potential, when the coupling is turned on.", "check_against_measurements": {"summary": "The valence offsets were compared with published measurements on 103 pairs, whatever face was measured, and the conduction offsets on 40, many of them derived from measured gaps. They were 0.91 and 0.93 eV off (root mean square). Half of the valence offsets were within 0.38 eV, but 19 missed by over 1 eV, and the worst by 3.9 eV. Sorted afterwards, those with a face that is said to be made neutral by a partly filled plane, or with a warning of a field, did no better than predicting no change, and those with a gap of over 6 eV were about 1.2 eV off. The work and the dipole are unchecked. About a fifth of the library was added after this comparison: most of its magnets, ordered alloys and semimetals, every crystal of over 24 atoms, and those with Pr, Nd or a noble gas.", "properties": {"valence offset": {"bar": "missed, with a mean error in a change of 0.92 eV, against a bar of 0.35 and 1.76 for predicting no change", "least_change_taken_as_resolved": "0.95 eV"}, "conduction offset": {"bar": "missed, with a mean error in a change of 0.70 eV, against a bar of 0.35 and 1.42 for predicting no change", "least_change_taken_as_resolved": "0.95 eV"}}}, "known_limit": "Our DFT code often warns that a k-mesh, which is shifted off Γ, lacks the crystal's symmetry. For 107 bulk crystals with that warning, the HSE06 gaps were within 0.1 eV of VASP's. Its effect on the slabs is untested.", "warnings": ["ScAl₃N₄ is a small ordered cell, which stands for a crystal whose mixed atoms are usually disordered. Its gap and band edges may differ from a random one's by a few tenths of an eV.", "Nothing tests how far the two crystals would react in time, or whether this interface could be grown. Other faces, endings or oxygen contents can give very different values."], "caution": "Some of these results are doubtful; see the notes after them.", "substrate": {"formula": "Bi2O2Se", "space_group": "I4/mmm", "lattice_lengths_A": [3.884, 3.884, 12.224], "face": "(112)", "cells_in_the_ending": 1, "outer_planes_before_relaxing": "Bi, O₂Se at 0.7 Å, Bi at 1.5 Å, Bi at 2.5 Å", "on_the_relaxed_bare_face": "each element's outermost atom lies at a depth of 0.0 Å for Bi, 0.4 Å for O and 0.4 Å for Se", "hse06_gap_eV": 0.86, "r2scan_rvv10_gap_without_spin_orbit_coupling_eV": 0.85, "spin_orbit_coupling_included": true, "bare_ionisation_energy_eV": 5.27, "bare_electron_affinity_eV": 4.41}, "film": {"formula": "ScAl3N4", "space_group": "Cm", "lattice_lengths_A": [11.554, 3.202, 5.592], "face": "(010)", "cells_in_the_ending": 1, "outer_planes_before_relaxing": "ScAl₃N₄, ScAl₃N₄ at 1.6 Å", "on_the_relaxed_bare_face": "each element's outermost atom lies at a depth of 0.0 Å for Sc, 0.1 Å for N and 0.4 Å for Al", "note": "The lattice lengths are the unstrained crystal's, and the bare levels the strained film's.", "hse06_gap_eV": 5.04, "r2scan_rvv10_gap_without_spin_orbit_coupling_eV": 4.23, "spin_orbit_coupling_included": false, "bare_ionisation_energy_eV": 6.01, "bare_electron_affinity_eV": 0.97}, "fit": "2 cells of ScAl₃N₄(010) on 3 of Bi₂O₂Se(112), with [001] along [1-10], in 110.4 Å² and 327 atoms; the film is strained by −0.6% and −1.8% in the plane and +1.1% along its normal", "values": {"valence_offset_eV": -0.9, "conduction_offset_eV": 3.28, "work_of_separation_J_per_m2": 1.03, "shortest_distance_across_A": 1.78, "interface_dipole_eV": -0.16, "alignment": "straddling (type I), with the lower conduction edge in Bi₂O₂Se and the higher valence edge in Bi₂O₂Se"}, "standard_errors": {}, "definitions": {"valence_offset_eV": "The film's valence edge less the substrate's.", "conduction_offset_eV": "The film's conduction edge less the substrate's.", "work_of_separation_J_per_m2": "The energy to part the interface into two relaxed slabs, with the film still strained.", "shortest_distance_across_A": "The shortest distance between an atom of the substrate and one of the film.", "interface_dipole_eV": "How far joining raises the film's levels against the substrate's, from where a common vacuum level puts them."}, "search": ["the learned potential PET-MAD, with D3's dispersion, relaxed 32 placings, and has a work of separation of 1.08 J/m² for this one", "Bi₂O₂Se ends, before relaxing and in one cell of its face, in Bi, O₂Se at 0.7 Å, Bi at 1.5 Å, Bi at 2.5 Å", "ScAl₃N₄ ends, before relaxing and in one cell of its face, in ScAl₃N₄, ScAl₃N₄ at 1.6 Å", "ScAl₃N₄'s indices are on its ordered cell's axes, and its (010) is the (11-20) face of its parent wurtzite"], "other_endings": [], "bonding": "shortest distance across 1.78 Å (Al–O, the film's atom first); contacts within 1.17 times their covalent radii and 0.7 Å of both atoms' shortest: Al–O 1.8 per nm² at 1.78–1.84 Å, Sc–O 0.9 per nm² at 2.18 Å, N–Bi 2.7 per nm² at 2.23–2.39 Å, Al–Se 0.9 per nm² at 2.60 Å, Sc–Se 0.9 per nm² at 2.92 Å, Al–Bi 0.9 per nm² at 2.98 Å", "structure": {"cell_A": [[5.494, 0.0, 0.0], [0.0, 20.102, 0.0], [0.0, 0.0, 56.0]], "symbols": "Bi O O Se Bi Bi O O Se Bi Bi O O Se Bi Bi O O Se Bi Bi O O Se Bi Bi O O Se Bi Bi O O Se Bi Bi O O Se Bi Bi O O Se Bi Bi O O Se Bi Bi O O Se Bi Bi O O Se Bi Bi O O Se Bi Bi O O Se Bi Bi O O Se Bi Bi O O Se Bi Bi O O Se Bi Bi O O Se Bi Bi O O Se Bi Bi O O Se Bi Bi O O Se Bi Bi O O Se Bi Bi O O Se Bi Bi O O Se Bi Bi O O Se Bi Bi O O Se Bi Bi O O Se Bi Sc Al Al Al N N N N Sc Al Al Al N N N N Sc Al Al Al N N N N Sc Al Al Al N N N N Sc Al Al Al N N N N Sc Al Al Al N N N N Sc Al Al Al N N N N Sc Al Al Al N N N N Sc Al Al Al N N N N Sc Al Al Al N N N N Sc Al Al Al N N N N Sc Al Al Al N N N N Sc Al Al Al N N N N Sc Al Al Al N N N N Sc Al Al Al N N N N Sc Al Al Al N N N N Sc Al Al Al N N N N Sc Al Al Al N N N N Sc Al Al Al N N N N Sc Al Al Al N N N N Sc Al Al Al N N N N Sc Al Al Al N N N N Sc Al Al Al N N N N Sc Al Al Al N N N N", "substrate_atoms": 135, "positions_from_the_learned_potential_A": [[2.74, 0.8, 7.48], [4.05, 5.79, 7.82], [1.43, 5.79, 7.82], [5.49, 2.23, 7.84], [2.74, 4.15, 8.45], [5.49, 6.31, 9.41], [1.4, 4.52, 10.22], [4.09, 4.52, 10.22], [2.75, 1.18, 10.21], [0.0, 2.85, 10.91], [2.75, 5.12, 12.0], [4.12, 3.41, 12.74], [1.37, 3.41, 12.74], [5.49, 0.05, 12.74], [2.75, 1.69, 13.47], [5.49, 3.99, 14.51], [1.37, 2.28, 15.24], [4.12, 2.28, 15.24], [2.75, 5.63, 15.24], [5.49, 0.57, 15.98], [2.75, 2.87, 17.01], [4.12, 1.15, 17.75], [1.37, 1.15, 17.75], [5.49, 4.5, 17.75], [2.75, 6.14, 18.49], [5.49, 1.74, 19.52], [1.37, 0.03, 20.26], [4.12, 0.03, 20.26], [2.75, 3.38, 20.26], [5.49, 5.01, 20.99], [2.75, 0.61, 22.02], [4.12, 5.6, 22.76], [1.37, 5.6, 22.76], [5.49, 2.25, 22.76], [2.86, 3.85, 23.47], [0.04, 6.17, 24.48], [1.49, 4.6, 25.27], [4.2, 4.48, 25.32], [2.74, 1.2, 25.13], [0.46, 2.5, 26.02], [2.85, 5.12, 26.87], [4.26, 3.38, 29.03], [1.88, 3.28, 27.5], [0.18, 0.08, 27.55], [2.91, 1.86, 28.73], [2.74, 7.5, 7.48], [4.05, 12.49, 7.82], [1.43, 12.5, 7.82], [5.49, 8.93, 7.84], [2.74, 10.85, 8.45], [5.49, 13.01, 9.41], [1.4, 11.22, 10.22], [4.09, 11.22, 10.22], [2.75, 7.88, 10.21], [0.0, 9.56, 10.91], [2.75, 11.82, 12.0], [4.12, 10.11, 12.74], [1.37, 10.11, 12.74], [5.49, 6.76, 12.74], [2.75, 8.39, 13.47], [5.49, 10.69, 14.51], [1.37, 8.98, 15.24], [4.12, 8.98, 15.24], [2.75, 12.33, 15.24], [5.49, 7.27, 15.98], [2.75, 9.57, 17.01], [4.12, 7.85, 17.75], [1.37, 7.85, 17.75], [5.49, 11.2, 17.75], [2.75, 12.84, 18.49], [5.49, 8.44, 19.52], [1.37, 6.73, 20.26], [4.12, 6.73, 20.26], [2.75, 10.08, 20.26], [5.49, 11.72, 20.99], [2.75, 7.32, 22.02], [4.12, 12.3, 22.76], [1.37, 12.3, 22.76], [5.49, 8.95, 22.76], [2.68, 10.62, 23.56], [0.02, 12.86, 24.51], [1.27, 11.15, 25.35], [4.01, 11.24, 25.27], [2.81, 7.81, 25.24], [5.23, 9.43, 25.87], [2.82, 11.69, 27.29], [4.14, 10.04, 27.62], [1.85, 10.27, 28.86], [0.19, 7.03, 27.79], [2.57, 8.31, 28.49], [2.74, 14.21, 7.48], [4.05, 19.2, 7.82], [1.43, 19.2, 7.82], [5.49, 15.63, 7.84], [2.74, 17.55, 8.45], [5.49, 19.71, 9.41], [1.4, 17.92, 10.22], [4.09, 17.92, 10.22], [2.75, 14.59, 10.21], [0.0, 16.26, 10.91], [2.75, 18.52, 12.0], [4.12, 16.81, 12.74], [1.37, 16.81, 12.74], [5.49, 13.46, 12.74], [2.75, 15.09, 13.47], [5.49, 17.39, 14.51], [1.37, 15.68, 15.24], [4.12, 15.68, 15.24], [2.75, 19.03, 15.24], [5.49, 13.97, 15.98], [2.75, 16.27, 17.01], [4.12, 14.55, 17.75], [1.37, 14.55, 17.75], [5.49, 17.91, 17.75], [2.75, 19.54, 18.49], [5.49, 15.14, 19.52], [1.37, 13.43, 20.26], [4.12, 13.43, 20.26], [2.75, 16.78, 20.26], [5.49, 18.42, 20.99], [2.75, 14.02, 22.02], [4.12, 19.0, 22.76], [1.37, 19.0, 22.76], [5.49, 15.65, 22.76], [2.85, 17.29, 23.47], [0.05, 19.49, 24.58], [1.44, 17.87, 25.23], [4.14, 17.85, 25.31], [2.6, 14.44, 25.18], [0.53, 16.06, 26.06], [2.94, 18.47, 27.07], [4.4, 17.34, 28.43], [1.96, 16.59, 27.54], [4.95, 13.51, 28.04], [3.46, 15.55, 29.02], [2.41, 13.37, 48.52], [4.19, 11.12, 47.94], [2.72, 8.55, 48.08], [4.11, 16.03, 48.04], [4.35, 12.88, 48.25], [2.56, 10.35, 48.16], [4.26, 17.77, 48.45], [2.48, 15.31, 48.16], [5.28, 18.42, 46.82], [1.61, 15.97, 46.68], [5.24, 13.49, 46.73], [1.57, 10.95, 46.67], [1.75, 17.88, 46.68], [5.25, 15.44, 46.66], [1.48, 12.81, 46.8], [5.26, 10.44, 46.62], [2.48, 13.44, 45.12], [4.38, 11.02, 45.02], [2.56, 8.45, 45.06], [4.33, 15.97, 45.03], [4.47, 12.92, 45.07], [2.53, 10.42, 45.06], [4.29, 17.84, 45.13], [2.49, 15.5, 45.04], [5.25, 18.48, 43.46], [1.64, 16.05, 43.46], [5.29, 13.48, 43.46], [1.61, 10.95, 43.46], [1.74, 17.95, 43.46], [5.29, 15.44, 43.46], [1.51, 12.81, 43.46], [5.25, 10.5, 43.46], [2.5, 13.45, 41.84], [4.39, 11.03, 41.84], [2.54, 8.46, 41.84], [4.36, 15.97, 41.84], [4.49, 12.93, 41.84], [2.54, 10.41, 41.84], [4.26, 17.83, 41.84], [2.51, 15.52, 41.84], [5.25, 18.48, 40.22], [1.64, 16.05, 40.22], [5.29, 13.48, 40.22], [1.61, 10.95, 40.22], [1.74, 17.95, 40.22], [5.29, 15.44, 40.22], [1.51, 12.81, 40.22], [5.25, 10.5, 40.22], [2.5, 13.45, 38.61], [4.39, 11.03, 38.6], [2.54, 8.46, 38.61], [4.36, 15.97, 38.6], [4.49, 12.93, 38.6], [2.54, 10.41, 38.6], [4.26, 17.83, 38.61], [2.51, 15.52, 38.6], [5.25, 18.48, 36.99], [1.64, 16.05, 36.99], [5.29, 13.48, 36.99], [1.61, 10.95, 36.99], [1.74, 17.95, 36.99], [5.29, 15.44, 36.99], [1.51, 12.81, 36.99], [5.25, 10.5, 36.99], [2.51, 13.42, 35.35], [4.39, 11.02, 35.39], [2.57, 8.47, 35.37], [4.33, 15.98, 35.4], [4.49, 12.92, 35.37], [2.54, 10.42, 35.38], [4.27, 17.84, 35.33], [2.5, 15.5, 35.41], [5.21, 18.44, 33.63], [1.59, 16.02, 33.86], [5.3, 13.46, 33.75], [1.6, 10.94, 33.76], [1.7, 17.91, 33.79], [5.24, 15.42, 33.79], [1.53, 12.8, 33.71], [5.25, 10.47, 33.82], [2.53, 13.32, 32.02], [4.4, 10.97, 32.18], [2.63, 8.52, 32.15], [4.23, 15.94, 32.23], [4.52, 12.87, 32.12], [2.55, 10.43, 32.14], [4.18, 17.77, 31.97], [2.42, 15.43, 32.24], [5.09, 18.43, 30.17], [1.28, 16.16, 30.99], [5.45, 13.43, 30.59], [1.49, 10.94, 30.52], [1.5, 17.91, 30.65], [5.18, 15.31, 30.69], [1.62, 12.77, 30.33], [5.29, 10.31, 30.76], [2.41, 3.32, 48.52], [4.19, 1.07, 47.94], [2.72, 18.6, 48.08], [4.11, 5.98, 48.04], [4.35, 2.83, 48.25], [2.56, 0.3, 48.16], [4.26, 7.72, 48.45], [2.48, 5.26, 48.16], [5.28, 8.37, 46.82], [1.61, 5.92, 46.68], [5.24, 3.44, 46.73], [1.57, 0.9, 46.67], [1.75, 7.83, 46.68], [5.25, 5.39, 46.66], [1.48, 2.76, 46.8], [5.26, 0.39, 46.62], [2.48, 3.38, 45.12], [4.38, 0.97, 45.02], [2.56, 18.51, 45.06], [4.33, 5.92, 45.03], [4.47, 2.87, 45.07], [2.53, 0.36, 45.06], [4.29, 7.79, 45.13], [2.49, 5.45, 45.04], [5.25, 8.43, 43.46], [1.64, 6.0, 43.46], [5.29, 3.43, 43.46], [1.61, 0.9, 43.46], [1.74, 7.9, 43.46], [5.29, 5.39, 43.46], [1.51, 2.76, 43.46], [5.25, 0.45, 43.46], [2.5, 3.4, 41.84], [4.39, 0.98, 41.84], [2.54, 18.51, 41.84], [4.36, 5.92, 41.84], [4.49, 2.88, 41.84], [2.54, 0.36, 41.84], [4.26, 7.78, 41.84], [2.51, 5.47, 41.84], [5.25, 8.43, 40.22], [1.64, 6.0, 40.22], [5.29, 3.43, 40.22], [1.61, 0.9, 40.22], [1.74, 7.9, 40.22], [5.29, 5.39, 40.22], [1.51, 2.76, 40.22], [5.25, 0.45, 40.22], [2.5, 3.4, 38.61], [4.39, 0.98, 38.6], [2.54, 18.51, 38.61], [4.36, 5.92, 38.6], [4.49, 2.88, 38.6], [2.54, 0.36, 38.6], [4.26, 7.78, 38.61], [2.51, 5.47, 38.6], [5.25, 8.43, 36.99], [1.64, 6.0, 36.99], [5.29, 3.43, 36.99], [1.61, 0.9, 36.99], [1.74, 7.9, 36.99], [5.29, 5.39, 36.99], [1.51, 2.76, 36.99], [5.25, 0.45, 36.99], [2.5, 3.39, 35.34], [4.36, 0.97, 35.4], [2.54, 18.51, 35.37], [4.37, 5.93, 35.39], [4.48, 2.87, 35.37], [2.52, 0.36, 35.4], [4.29, 7.79, 35.34], [2.54, 5.46, 35.42], [5.29, 8.42, 33.68], [1.68, 5.99, 33.84], [5.28, 3.44, 33.73], [1.52, 0.89, 33.85], [1.79, 7.89, 33.74], [5.34, 5.39, 33.83], [1.51, 2.75, 33.67], [5.18, 0.41, 33.81], [2.48, 3.37, 32.0], [4.22, 0.92, 32.24], [2.47, 18.46, 32.14], [4.44, 5.9, 32.19], [4.44, 2.82, 32.12], [2.4, 0.3, 32.26], [4.33, 7.76, 32.0], [2.63, 5.42, 32.27], [5.27, 8.43, 30.3], [1.55, 6.09, 30.98], [5.31, 3.46, 30.46], [1.15, 0.82, 30.99], [1.78, 7.85, 30.59], [0.02, 5.23, 30.83], [1.49, 2.5, 30.35], [4.99, 0.26, 30.73]], "relaxed_positions_A": [[2.74, 0.8, 7.48], [4.05, 5.79, 7.82], [1.43, 5.79, 7.82], [5.49, 2.23, 7.84], [2.74, 4.15, 8.45], [5.49, 6.31, 9.41], [1.4, 4.52, 10.22], [4.09, 4.52, 10.22], [2.75, 1.18, 10.21], [0.0, 2.85, 10.91], [2.75, 5.12, 12.0], [4.12, 3.41, 12.74], [1.37, 3.41, 12.74], [5.49, 0.05, 12.74], [2.75, 1.69, 13.47], [5.49, 3.99, 14.51], [1.37, 2.28, 15.24], [4.12, 2.28, 15.24], [2.75, 5.63, 15.24], [5.49, 0.57, 15.98], [2.75, 2.87, 17.01], [4.12, 1.15, 17.75], [1.37, 1.15, 17.75], [5.49, 4.5, 17.75], [2.75, 6.14, 18.49], [5.49, 1.74, 19.52], [1.37, 0.03, 20.26], [4.12, 0.03, 20.26], [2.75, 3.38, 20.26], [5.49, 5.01, 20.99], [2.75, 0.61, 22.02], [4.12, 5.6, 22.76], [1.37, 5.6, 22.76], [5.49, 2.25, 22.76], [2.85, 3.87, 23.5], [0.04, 6.18, 24.47], [1.5, 4.61, 25.28], [4.19, 4.49, 25.32], [2.72, 1.2, 25.14], [0.45, 2.52, 26.06], [2.85, 5.13, 26.89], [4.28, 3.36, 29.01], [1.89, 3.29, 27.52], [0.17, 0.06, 27.54], [2.91, 1.84, 28.74], [2.74, 7.5, 7.48], [4.05, 12.49, 7.82], [1.43, 12.5, 7.82], [5.49, 8.93, 7.84], [2.74, 10.85, 8.45], [5.49, 13.01, 9.41], [1.4, 11.22, 10.22], [4.09, 11.22, 10.22], [2.75, 7.88, 10.21], [0.0, 9.56, 10.91], [2.75, 11.82, 12.0], [4.12, 10.11, 12.74], [1.37, 10.11, 12.74], [5.49, 6.76, 12.74], [2.75, 8.39, 13.47], [5.49, 10.69, 14.51], [1.37, 8.98, 15.24], [4.12, 8.98, 15.24], [2.75, 12.33, 15.24], [5.49, 7.27, 15.98], [2.75, 9.57, 17.01], [4.12, 7.85, 17.75], [1.37, 7.85, 17.75], [5.49, 11.2, 17.75], [2.75, 12.84, 18.49], [5.49, 8.44, 19.52], [1.37, 6.73, 20.26], [4.12, 6.73, 20.26], [2.75, 10.08, 20.26], [5.49, 11.72, 20.99], [2.75, 7.32, 22.02], [4.12, 12.3, 22.76], [1.37, 12.3, 22.76], [5.49, 8.95, 22.76], [2.66, 10.63, 23.59], [0.02, 12.87, 24.5], [1.26, 11.17, 25.32], [4.0, 11.25, 25.29], [2.82, 7.83, 25.25], [5.22, 9.46, 25.89], [2.82, 11.7, 27.32], [4.16, 10.06, 27.66], [1.86, 10.25, 28.87], [0.21, 7.01, 27.79], [2.55, 8.3, 28.51], [2.74, 14.21, 7.48], [4.05, 19.2, 7.82], [1.43, 19.2, 7.82], [5.49, 15.63, 7.84], [2.74, 17.55, 8.45], [5.49, 19.71, 9.41], [1.4, 17.92, 10.22], [4.09, 17.92, 10.22], [2.75, 14.59, 10.21], [0.0, 16.26, 10.91], [2.75, 18.52, 12.0], [4.12, 16.81, 12.74], [1.37, 16.81, 12.74], [5.49, 13.46, 12.74], [2.75, 15.09, 13.47], [5.49, 17.39, 14.51], [1.37, 15.68, 15.24], [4.12, 15.68, 15.24], [2.75, 19.03, 15.24], [5.49, 13.97, 15.98], [2.75, 16.27, 17.01], [4.12, 14.55, 17.75], [1.37, 14.55, 17.75], [5.49, 17.91, 17.75], [2.75, 19.54, 18.49], [5.49, 15.14, 19.52], [1.37, 13.43, 20.26], [4.12, 13.43, 20.26], [2.75, 16.78, 20.26], [5.49, 18.42, 20.99], [2.75, 14.02, 22.02], [4.12, 19.0, 22.76], [1.37, 19.0, 22.76], [5.49, 15.65, 22.76], [2.84, 17.31, 23.49], [0.05, 19.5, 24.58], [1.42, 17.87, 25.23], [4.12, 17.87, 25.32], [2.58, 14.45, 25.19], [0.51, 16.09, 26.09], [2.94, 18.48, 27.08], [4.4, 17.32, 28.42], [1.96, 16.6, 27.55], [4.97, 13.48, 28.03], [3.47, 15.53, 29.03], [2.42, 13.38, 48.53], [4.19, 11.12, 47.96], [2.72, 8.55, 48.09], [4.11, 16.03, 48.05], [4.36, 12.88, 48.27], [2.56, 10.36, 48.17], [4.26, 17.78, 48.47], [2.48, 15.31, 48.18], [5.28, 18.42, 46.83], [1.61, 15.98, 46.69], [5.24, 13.49, 46.74], [1.57, 10.96, 46.68], [1.76, 17.88, 46.7], [5.26, 15.44, 46.68], [1.49, 12.81, 46.82], [5.26, 10.45, 46.63], [2.48, 13.44, 45.14], [4.38, 11.02, 45.04], [2.56, 8.46, 45.08], [4.33, 15.98, 45.05], [4.47, 12.92, 45.09], [2.54, 10.42, 45.07], [4.29, 17.85, 45.14], [2.49, 15.51, 45.06], [5.25, 18.48, 43.48], [1.64, 16.06, 43.47], [5.29, 13.49, 43.48], [1.61, 10.95, 43.47], [1.74, 17.96, 43.47], [5.29, 15.44, 43.47], [1.52, 12.81, 43.48], [5.25, 10.5, 43.47], [2.51, 13.45, 41.86], [4.39, 11.03, 41.86], [2.55, 8.46, 41.86], [4.36, 15.98, 41.86], [4.49, 12.93, 41.86], [2.55, 10.42, 41.86], [4.26, 17.84, 41.86], [2.51, 15.53, 41.86], [5.25, 18.48, 40.24], [1.64, 16.06, 40.24], [5.29, 13.49, 40.24], [1.61, 10.95, 40.24], [1.74, 17.96, 40.24], [5.29, 15.44, 40.24], [1.52, 12.81, 40.24], [5.25, 10.5, 40.24], [2.51, 13.45, 38.62], [4.39, 11.03, 38.62], [2.55, 8.46, 38.62], [4.36, 15.98, 38.62], [4.49, 12.93, 38.62], [2.55, 10.42, 38.62], [4.26, 17.84, 38.62], [2.51, 15.53, 38.62], [5.25, 18.48, 37.0], [1.64, 16.06, 37.0], [5.29, 13.49, 37.0], [1.61, 10.95, 37.0], [1.74, 17.96, 37.0], [5.29, 15.44, 37.0], [1.52, 12.81, 37.0], [5.25, 10.5, 37.0], [2.51, 13.41, 35.36], [4.4, 11.02, 35.4], [2.57, 8.49, 35.38], [4.34, 15.98, 35.41], [4.5, 12.92, 35.38], [2.55, 10.43, 35.39], [4.27, 17.85, 35.34], [2.5, 15.49, 35.42], [5.21, 18.44, 33.63], [1.6, 16.02, 33.86], [5.3, 13.47, 33.75], [1.6, 10.94, 33.77], [1.7, 17.91, 33.8], [5.24, 15.43, 33.79], [1.54, 12.81, 33.71], [5.26, 10.46, 33.83], [2.54, 13.33, 32.02], [4.41, 10.98, 32.2], [2.63, 8.52, 32.16], [4.23, 15.94, 32.23], [4.54, 12.87, 32.12], [2.56, 10.44, 32.15], [4.18, 17.77, 31.98], [2.42, 15.43, 32.23], [5.08, 18.43, 30.17], [1.3, 16.16, 30.96], [5.47, 13.43, 30.59], [1.51, 10.94, 30.54], [1.49, 17.92, 30.66], [5.18, 15.31, 30.68], [1.64, 12.77, 30.32], [5.32, 10.31, 30.79], [2.42, 3.33, 48.53], [4.19, 1.07, 47.96], [2.72, 18.6, 48.09], [4.11, 5.98, 48.05], [4.36, 2.83, 48.27], [2.56, 0.31, 48.17], [4.26, 7.72, 48.47], [2.48, 5.26, 48.18], [5.28, 8.37, 46.83], [1.61, 5.93, 46.69], [5.24, 3.44, 46.74], [1.57, 0.9, 46.68], [1.76, 7.83, 46.7], [5.26, 5.39, 46.68], [1.49, 2.76, 46.82], [5.26, 0.4, 46.63], [2.48, 3.39, 45.14], [4.38, 0.97, 45.04], [2.56, 18.51, 45.08], [4.33, 5.93, 45.05], [4.47, 2.87, 45.09], [2.54, 0.37, 45.07], [4.29, 7.8, 45.14], [2.49, 5.45, 45.06], [5.25, 8.43, 43.48], [1.64, 6.0, 43.47], [5.29, 3.43, 43.48], [1.61, 0.9, 43.47], [1.74, 7.91, 43.47], [5.29, 5.39, 43.47], [1.52, 2.76, 43.48], [5.25, 0.45, 43.47], [2.51, 3.4, 41.86], [4.39, 0.98, 41.86], [2.55, 18.51, 41.86], [4.36, 5.93, 41.86], [4.49, 2.88, 41.86], [2.55, 0.37, 41.86], [4.26, 7.78, 41.86], [2.51, 5.48, 41.86], [5.25, 8.43, 40.24], [1.64, 6.0, 40.24], [5.29, 3.43, 40.24], [1.61, 0.9, 40.24], [1.74, 7.91, 40.24], [5.29, 5.39, 40.24], [1.52, 2.76, 40.24], [5.25, 0.45, 40.24], [2.51, 3.4, 38.62], [4.39, 0.98, 38.62], [2.55, 18.51, 38.62], [4.36, 5.93, 38.62], [4.49, 2.88, 38.62], [2.55, 0.37, 38.62], [4.26, 7.78, 38.62], [2.51, 5.48, 38.62], [5.25, 8.43, 37.0], [1.64, 6.0, 37.0], [5.29, 3.43, 37.0], [1.61, 0.9, 37.0], [1.74, 7.91, 37.0], [5.29, 5.39, 37.0], [1.52, 2.76, 37.0], [5.25, 0.45, 37.0], [2.49, 3.38, 35.35], [4.36, 0.97, 35.41], [2.54, 18.51, 35.38], [4.37, 5.93, 35.4], [4.48, 2.87, 35.37], [2.52, 0.37, 35.41], [4.3, 7.8, 35.34], [2.54, 5.45, 35.43], [5.29, 8.41, 33.68], [1.69, 5.99, 33.85], [5.27, 3.44, 33.73], [1.52, 0.89, 33.86], [1.79, 7.89, 33.75], [5.34, 5.4, 33.83], [1.51, 2.75, 33.68], [5.18, 0.41, 33.82], [2.47, 3.37, 32.0], [4.21, 0.93, 32.25], [2.47, 18.47, 32.15], [4.44, 5.9, 32.19], [4.44, 2.82, 32.12], [2.4, 0.3, 32.27], [4.34, 7.76, 31.99], [2.62, 5.42, 32.28], [5.25, 8.45, 30.28], [1.53, 6.09, 30.99], [5.3, 3.45, 30.46], [1.16, 0.81, 31.0], [1.77, 7.85, 30.6], [0.01, 5.23, 30.83], [1.5, 2.49, 30.35], [4.99, 0.26, 30.75]], "largest_force_eV_per_A": 0.057}, "notes_on_the_results": {"warnings": ["The joined cell has rearranged, moving an atom of O in Bi₂O₂Se by 1.2 Å, and another search could end elsewhere.", "The crystals have begun to react or mix, and the values include that. These atoms have lost at least half of their shortest bonds to their own crystal, and are bonded to the other: 1 O of Bi₂O₂Se (from Bi to Al).", "The comparison with measurements had no search of the whole zone, and took every spin–orbit shift from r²SCAN, so it doesn't test how the edges of Bi₂O₂Se are found here."]}, "run_times": ["structure search with the learned potential PET-MAD and D3 (327 atoms): 776 s on 16 vCPUs (Intel Xeon).", "r²SCAN+rVV10 potentials and edges of a bulk crystal in our DFT code, 2 runs (5 to 8 atoms): 4 to 5 s each on 16 vCPUs (AMD EPYC).", "HSE06 band edges of a bulk crystal in our DFT code, 2 runs (5 to 8 atoms): 6 to 8 s each on 16 vCPUs (AMD EPYC).", "r²SCAN+rVV10 relaxation of a slab in our DFT code (327 atoms): 776 s on 60 vCPUs (AMD EPYC).", "r²SCAN+rVV10 single point of a slab in our DFT code (327 atoms): 560 s on 60 vCPUs (Intel Xeon).", "r²SCAN+rVV10 relaxation of a slab in our DFT code, 2 runs (135 to 192 atoms): 200 to 293 s each on 16 vCPUs (AMD EPYC).", "r²SCAN+rVV10 single point of a slab in our DFT code, 2 runs (135 to 192 atoms): 119 to 141 s each on 16 vCPUs (AMD EPYC).", "HSE06 band edges of Bi₂O₂Se, at listed points and over the zone, in our DFT code (5 atoms): 14 s on 16 vCPUs (AMD EPYC).", "HSE06 band edges of Bi₂O₂Se over the zone, without and with spin–orbit coupling, each started from r²SCAN, in our DFT code (5 atoms): 34 s on 16 vCPUs (Intel Xeon).", "HSE06 band edges of ScAl₃N₄, at listed points and over the zone, in our DFT code (8 atoms): 13 s on 16 vCPUs (AMD EPYC)."]}